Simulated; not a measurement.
{"formula": "TiPt5Si", "space_group": "P4/mmm", "property": "plasma frequency and Fermi velocity", "method": {"name": "r²SCAN", "program": "The DFT code and BoltzTraP2 26.3.1", "known_error": "In our tests on 28 metals, its plasma frequencies missed the measured ones by 13% in the median and were mostly too high, most of all in the magnets Fe and FeSn, at 1.7 and 2.6 times the measured."}, "notes": ["BoltzTraP2 interpolated the bands from 192 irreducible k-points. The sums over the Fermi surface are at 300 K, without spin–orbit coupling. The plasma frequency is Drude's, unscreened. All electrons are taken to have one mean free path λ, which isn't calculated. Correlations that make electrons heavier are left out."], "structure": {"cell": {"a": 3.949, "c": 6.827}, "sites": [["Ti", "1a", 0, 0, 0], ["Pt", "1c", 0.5, 0.5, 0], ["Pt", "4i", 0, 0.5, 0.2844], ["Si", "1d", 0.5, 0.5, 0.5]], "relaxed_in": "r²SCAN", "starting_structure": "a guess, made by putting other elements into another crystal's structure, and relaxing or resizing it with learned potentials"}, "values": {"plasma_frequency_eV": 2.91, "rms_fermi_velocity_1e5_m_per_s": 4.97, "resistivity_times_mean_free_path_1e-16_ohm_m2": 36.8, "lowest_plasma_frequency_eV": 2.8, "highest_plasma_frequency_eV": 3.11, "resistivity_times_mean_free_path_along_best_axis_1e-16_ohm_m2": 33.3, "resistivity_times_mean_free_path_along_worst_axis_1e-16_ohm_m2": 38.8}, "ground_state": {"method": "r²SCAN", "program": "dft", "energy_above_hull_meV_per_atom": 0, "magnetic_order": "none"}, "notes_on_the_results": {"notes": ["The plasma frequency is 2.80 eV in the ab plane and 3.11 along c, with a root mean square of 2.91. On their own k-mesh, these sums have 0.20 states per eV and atom at the Fermi level.", "The resistivity times λ is 38.8 × 10⁻¹⁶ Ω m² in the ab plane and 33.3 along c, with a harmonic mean of 36.8."]}, "run_times": {"this_property": ["r²SCAN single point with band energies, 2 runs (7 atoms, 392 k-points): 12 s (bands at 84 k-points) and 16 s (bands at 192 k-points) on 4 vCPUs (AMD EPYC).", "r²SCAN single point with band energies (7 atoms, 392 k-points, bands at 320 k-points): 13 s on 16 vCPUs (AMD EPYC).", "BoltzTraP2, band interpolation and Boltzmann transport, 2 runs (7 atoms, 5 bands): 11 s (84 irreducible k-points) and 14 s (192 irreducible k-points) on 4 vCPUs (Intel Xeon).", "Together these used 7.0 vCPU-minutes."]}}